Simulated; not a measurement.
{"film": "amorphous In–Zn oxide (In:Zn = 1:1)", "defect": "an added N₂ molecule", "series": "N₂ molecules in amorphous In–Zn oxide (In:Zn = 1:1), from site to site", "method": "Plane-wave PAW DFT in our DFT code, at the one k-point (¼, ¼, ¼) and at the film's own fixed lattice. r²SCAN found the structures, with the middle of a smooth cutoff at 330 eV in the searches and then at 540 eV. HSE06, DD-PBE0 and HISS are single points at those structures, at 510 eV. DD-PBE0 has 1/ε∞ = 0.248 of exact exchange, by the film's calculated ε∞, and HISS is a double range-separated hybrid. An even number of electrons was relaxed without spin, and then tested for a lower magnetic state in r²SCAN, but not in the hybrids. \"HSE06, relaxed\" is no single point, but has each structure converged again in HSE06. At each charge DFT relaxed starting structures about the site. Where a first round of those gave a form of the wanted sort, with an even number of electrons, a learned potential proposed more. The lowest form of that sort was taken, which needn't be the lowest in the cell. Where hops were searched, it then settled, step by step, into any lower minimum that it reaches with its charge kept, either over less than 0.2 eV or, if that minimum is no hop away, by a way no higher than its lowest hop. The film wasn't annealed about it. Only whole, neutral N₂ was searched. The first starts lay within about 3.5 Å of the chosen O, and were followed wherever they relaxed to. No dispersion correction was added, which would lower a molecule's energy in the film. Its turning and rattling are treated as harmonic vibrations, which is crude in a wide void. A hop moves the defect by over 1.5 Å, or changes which anions are bonded to each other. It keeps its charge all the way, and in r²SCAN has a barrier back of at least 0.15 eV. Ways on which the charge leaves for a band weren't aimed at, and don't count. A hop may only cross the void that it's in, and leaving that can take several times as much, so the lowest doesn't show how mobile it is. It starts beside its cell's widest void, so the barriers to leaving that are probably higher than those between narrower places. A hop's barrier is r²SCAN's highest saddle over the start, with no zero-point energy or correction for images. Where it has several, those within 0.1 eV of that one were tested too, and some lower ones, as where its prefactor is large. Its rate adds the waiting time over any of them that lengthens the wait by a quarter or more in some method. An untested one may still be the slowest. A rate is along that one way, and counts no time in any minimum but the start. A hop's end may fall further. A single hop may be undone, so these aren't the activation energies of diffusion. Climbing-image nudged elastic bands (NEBs) ran towards the likeliest neighbouring minima. A saddle was sought at each hump, and any that converged was relaxed down both sides, until saddles, or NEBs with no hump, joined the two ends, or a few rounds had run. The lowest hops found are given, with each sort of end in turn. Rates are from harmonic transition-state theory with quantum modes and no thermal expansion, times Skodje and Truhlar's tunnelling factor for a parabolic barrier. A prefactor is one saddle's rate divided by exp(−barrier/kT), so it includes the zero-point energy, which the barrier leaves out. Every method's rate has r²SCAN's prefactor, in which any other mode within 15 cm⁻¹ of zero counts as 15. The modes are the whole cell's, at the lower cutoff. Structures and charges are r²SCAN's. A way that was still unjoined after a few rounds of NEBs was dropped, unless those put it under every joined hop, in which case more were run. In, Ga and Zn count as bonded to O, F or N within 2.65, 2.35 and 2.5 Å, and to Cl within 0.35 more. Two anions are bonded within 2.1 Å, or 2.3 with Cl. A metal's count of O leaves out an added O₂. Its bond to O is broken or made if it passes that length by 0.15 Å on both sides.", "film's_making": "The film is modelled by 7 cubic, periodic and stoichiometric cells of 162 atoms, with no surface and no hydrogen of their own. A learned potential cooled each from a melt, at 10 K/ps from 1,900 to 700 K, at no pressure. 5 more of this film's cells were dropped for beginning to crystallise. r²SCAN relaxed the cells to zero pressure, though a cube keeps a shear stress of about 1 GPa, and aged them: it put a vacancy (neutral, and +2) or a proton at each O, or a hydride beside each metal atom, relaxed, undid that and relaxed again, and kept any form that was over 0.04 eV lower with no O–O or metal–metal bond. A wider search can still find lower ones. A sputtered or ALD film isn't made so, and its structure may differ.", "known_errors": "At 14 sites of seven such defects in two compositions, r²SCAN's search was repeated with about twice the starts and paths. Two, of F and Cl in an O's place, found lower starts and hadn't ended. Of the others' 14 lowest barriers, eight stayed within 0.05 eV, and six fell, by 3 to 23%, so a lower hop is often missed. Converged again in cells four times as large, in r²SCAN at the lower cutoff, 13 barriers moved by 0.06 eV (root mean square; 4% of their mean), and one of them by about 20%. Another, which moves 26 atoms, didn't converge there. At the same structures, 94 r²SCAN barriers, none of them O₂'s, differed in VASP by 0.05 eV (root mean square; 4% of their mean), and the oxide ion's by 9%. Against the RPA at the same structures, 131 barriers of F, Cl, N₂ and the oxide ion differed by 8% in r²SCAN, 4% in HSE06, 5% in DD-PBE0 and 14% in HISS (root mean squares, over their mean of 1.3 eV). These defects' prefactors weren't tested, and nor was the harmonic approximation.", "lab_check": "We know of no measured barrier or rate that is surely this defect's, so these values are unchecked.", "cell": {"atoms": "In36 Zn36 O90", "side_Å": 12.76, "film's_density_g/cm³": 6.32}, "site": "cell 4, site 96, an O that was chosen beside its cell's widest void", "charges": [{"charge": "0", "start": {"it_is": "an N₂ molecule", "bonds": ["N–N at 1.098 Å"], "its_anions": [{"atom": "N", "its_metals_(and_how_many_O_each_has)": "Zn at 2.36 Å (4 O)", "Bader_charge_e": -0.07}, {"atom": "N", "its_metals_(and_how_many_O_each_has)": "Zn at 2.37 Å (4 O)", "Bader_charge_e": -0.08}]}, "search": "12 relaxations at neighbouring places, 19 NEBs and 12 saddles, some of which may be the same", "hops": [{"hop": "N₂ moves to another place", "its_move_Å": 2.76, "saddles_on_the_way": 2, "film's_change": {"furthest_move": "N by 2.81 Å", "move_over_0.5_Å": "2 N, 6 O, 1 In and 2 Zn", "bonds_broken": "7 In–O and 2 Zn–O", "bonds_made": "2 In–O and 3 Zn–O"}, "saddle": {"its_unstable_mode_moves_most": "N", "bonds": ["N–N at 1.099 Å"], "its_anions": [{"atom": "N", "its_metals_(and_how_many_O_each_has)": "In at 2.55 Å (5 O)", "Bader_charge_e": -0.09}, {"atom": "N", "its_metals_(and_how_many_O_each_has)": "none", "Bader_charge_e": -0.03}], "atoms_within_3.5_Å_of_the_moving_N_xyz": "N 0.00 0.00 0.00; N -0.85 0.69 0.08; O -1.17 -1.84 1.28; O 1.08 1.92 -1.25; Zn -0.14 0.66 -2.47; O -0.01 1.26 2.33; Zn -2.13 -1.56 -0.52; O -1.43 -0.85 -2.12; O 0.73 -2.51 -1.02; Zn -1.16 -0.32 2.57; In 0.55 2.70 0.78; In 1.00 -2.55 0.96; O 2.39 -1.23 1.87; O -3.41 -0.10 -0.07", "imaginary_wavenumber_cm⁻¹": 119}, "end": {"it_is": "an N₂ molecule", "bonds": ["N–N at 1.100 Å"], "its_anions": [{"atom": "N", "its_metals_(and_how_many_O_each_has)": "none", "Bader_charge_e": -0.07}, {"atom": "N", "its_metals_(and_how_many_O_each_has)": "none", "Bader_charge_e": -0.09}]}, "end_over_the_start_eV": {"r²SCAN": 0.24, "HSE06": 0.01, "DD-PBE0": 0.02, "HISS": -0.17, "HSE06, relaxed": 0.04}, "barrier_eV": {"r²SCAN": 0.71, "HSE06": 0.49, "DD-PBE0": 0.49, "HISS": 0.35, "HSE06, relaxed": 0.52}, "barrier's_range_across_methods": {"eV": 0.36, "percent_of_their_mean": 70}, "zero-point_change_eV": 0.05, "rates": {"100 °C": {"prefactor_THz": 0.82, "log10_of_the_rate_per_second": {"r²SCAN": 2.4, "HSE06": 5.3, "DD-PBE0": 5.3, "HISS": 7.2, "HSE06, relaxed": 4.9}, "range_in_decades": 4.9}, "250 °C": {"prefactor_THz": 1.0, "log10_of_the_rate_per_second": {"r²SCAN": 5.2, "HSE06": 7.3, "DD-PBE0": 7.3, "HISS": 8.7, "HSE06, relaxed": 7.0}, "range_in_decades": 3.5}, "400 °C": {"prefactor_THz": 1.2, "log10_of_the_rate_per_second": {"r²SCAN": 6.8, "HSE06": 8.4, "DD-PBE0": 8.4, "HISS": 9.5, "HSE06, relaxed": 8.2}, "range_in_decades": 2.7}}}], "barriers_of_the_other_hops_that_were_found,_in_r²SCAN_at_the_lower_cutoff_eV": [1.92, 2.91, 3.13], "notes": ["r²SCAN's search also met a minimum 0.48 eV under the start, with the defect 6.4 Å away and 5 of the atoms moved by over 0.5 Å."]}], "note_on_the_runs": "A run of rough relaxations has up to four, with the time of all and the steps of the longest.", "run_times": ["rough r²SCAN relaxations of a search, in our DFT code, 3 runs (164 atoms): 806 to 951 s each on 4 vCPUs (AMD EPYC, AMD EPYC 9755).", "rough r²SCAN bands, with their saddles and descents, in our DFT code, 19 runs (164 atoms): 148 to 6,264 s each on 4 vCPUs (AMD EPYC, AMD EPYC 9755, Intel Xeon).", "r²SCAN saddle search and single point, in our DFT code (164 atoms): 308 s on 8 vCPUs (AMD EPYC 9755).", "single points in HSE06, DD-PBE0, HISS, with the search for lower states, in our DFT code, 2 runs (164 atoms): 37 to 38 s each on one H100.", "HSE06 saddle search and single point, in our DFT code (164 atoms): 30 s on one H100.", "r²SCAN relaxation and single point, in our DFT code (164 atoms): 220 s on 8 vCPUs (AMD EPYC 9755).", "HSE06 relaxation and single point, in our DFT code (164 atoms): 37 s on one H100.", "the whole cell's rough r²SCAN force constants, by finite differences, in our DFT code, 3 runs (164 atoms): 184 to 294 s each on one H100.", "single points in r²SCAN, HSE06, DD-PBE0, HISS, with the search for lower states, in our DFT code, 2 runs (164 atoms): 41 to 43 s each on one H100."]}